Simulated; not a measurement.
{"series": "Adsorption of compounds of Ru on hydroxylated β-Ga₂O₃(010), with 5.8 terminal OH and 5.8 bridging OH per nm²", "what_changes": "the ligands", "about": "These values are gathered from the members' own records, and the series may have further members that aren't given here. A pair of members is compared in the methods that have both. The methods disagree on it if two put it in opposite orders, each by more than any stated margin, and it's otherwise too close to tell if one is within that margin. Signs are counted likewise. A percentage is null where the mean size is within the margin. Agreement between methods doesn't show that they're right.", "quantities": [{"quantity": "adsorption energy, in eV", "methods_and_checks": ["Plane-wave PAW DFT, with one adsorbate in a periodic slab's cell. A learned potential proposed the poses, r²SCAN+rVV10 relaxed the best, and the other functionals took its lowest structure, which they relaxed again on metals and left as it was elsewhere, so another form may be lower in them. Each value is for the lowest structure found in which the adsorbate stays whole, counted from the clean slab and the free adsorbate, and is negative for binding. A member that reacted in every start, or in effect in its lowest structure, is missing. Reactions weren't searched for and no barrier was calculated, so a member with no remark on a lower product may be only metastable too. Members can also differ in their cell, as each one's coverage shows, and unlike surfaces in their slab's thickness and in how fully they're ended."], "members": [{"member": "RuO4", "note": "0.7 per nm²; O bonded to the surface's Ga at 2.19 Å, hydrogen-bonded; counted from a metastable form of the clean slab; its class is unchecked against measurements", "r²SCAN+rVV10": -0.78, "rev-vdW-DF2": -0.51, "RPBE-D3": -0.51, "HSE06-D3": -0.63, "ωB97M-V": -0.62}, {"member": "RuCp2", "note": "0.7 per nm²; no bond to the surface; counted from a metastable form of the clean slab; its class is unchecked against measurements", "r²SCAN+rVV10": -0.92, "rev-vdW-DF2": -0.71, "RPBE-D3": -0.81, "HSE06-D3": -0.87, "ωB97M-V": -0.95}, {"member": "Ru(EtCp)2", "note": "0.7 per nm²; no bond to the surface; counted from a metastable form of the clean slab; its class is unchecked against measurements", "r²SCAN+rVV10": -1.08, "rev-vdW-DF2": -0.87, "RPBE-D3": -0.95, "HSE06-D3": -1.07, "ωB97M-V": -1.13}], "agreement": {"margin": 0.05, "all methods": {"on_each_member's_sign": {"agree": 3, "disagree": 0}, "on_each_pair's_order": {"agree": 3, "disagree": 0}}, "rev-vdW-DF2 against r²SCAN+rVV10": {"on_each_member's_sign": {"agree": 3, "disagree": 0}, "on_each_pair's_order": {"agree": 3, "disagree": 0}, "mean_difference": 0.23, "mean_absolute_difference_as_percent_of_the_mean_size": 24.8, "mean_absolute_difference_in_changes_between_members_as_percent_of_their_mean_size": 20.0}, "RPBE-D3 against r²SCAN+rVV10": {"on_each_member's_sign": {"agree": 3, "disagree": 0}, "on_each_pair's_order": {"agree": 3, "disagree": 0}, "mean_difference": 0.17, "mean_absolute_difference_as_percent_of_the_mean_size": 18.3, "mean_absolute_difference_in_changes_between_members_as_percent_of_their_mean_size": 53.3}, "HSE06-D3 against r²SCAN+rVV10": {"on_each_member's_sign": {"agree": 3, "disagree": 0}, "on_each_pair's_order": {"agree": 3, "disagree": 0}, "mean_difference": 0.07, "mean_absolute_difference_as_percent_of_the_mean_size": 7.6, "mean_absolute_difference_in_changes_between_members_as_percent_of_their_mean_size": 46.7}, "ωB97M-V against r²SCAN+rVV10": {"on_each_member's_sign": {"agree": 3, "disagree": 0}, "on_each_pair's_order": {"agree": 3, "disagree": 0}, "mean_difference": 0.0267, "mean_absolute_difference_as_percent_of_the_mean_size": 8.6, "mean_absolute_difference_in_changes_between_members_as_percent_of_their_mean_size": 70.0}}}]}